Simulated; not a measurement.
{"formula": "Ca2ZnSb2", "space_group": "Pnma", "property": "band gap", "method": {"name": "HSE06, without phonons or spin–orbit coupling, but for the values that name the coupling", "program": "dft", "known_error": "In our tests on 27 semiconductors to which it gave under 1 eV, HSE06 missed the measured gap by 0.2 eV on average."}, "notes": ["The change that spin–orbit coupling makes to the gap is from HSE06 made self-consistent with it.", "In our tests on 16 gaps under 4 eV, HSE06 with the coupling was 0.2 eV narrower than measured on average, and it can be 1 eV narrower in an ionic crystal."], "values": {"band_gap_eV": 0.56, "gap_type": "direct", "valence_top_at": "Γ", "conduction_bottom_at": "Γ", "least_direct_gap_eV": 0.56, "band_gap_with_spin_orbit_eV": 0.42, "least_direct_gap_with_spin_orbit_eV": 0.42}, "structure": {"cell": {"a": 7.188, "b": 4.522, "c": 17.019}, "sites": [["Ca", "4c", 0.019, 0.25, 0.232], ["Ca", "4c", 0.2275, 0.25, 0.4513], ["Zn", "4c", 0.1419, 0.25, 0.6582], ["Sb", "4c", 0.2605, 0.25, 0.8178], ["Sb", "4c", 0.2608, 0.25, 0.0813]], "relaxed_in": "r²SCAN+rVV10", "starting_structure": "a guess, made by putting other elements into another crystal's structure, and relaxing or resizing it with learned potentials"}, "ground_state": {"method": "r²SCAN+rVV10", "program": "dft", "energy_above_hull_meV_per_atom": 0, "band_gap_eV": 0.37, "band_gap_with_spin_orbit_eV": 0.26, "magnetic_order": "none"}, "notes_on_the_results": {"notes": ["The coupling changes the ground state's gap by at most a third, and on average narrows its direct gaps by under a third of the least one, so the bands are taken not to be inverted by it."]}, "run_times": {"this_property": ["HSE06 single point with band energies (20 atoms, 24 k-points, bands at 1 k-point): 25 s on 32 vCPUs (AMD EPYC).", "HSE06 single point with band energies, 2 runs (20 atoms, bands at 1 k-point): 18 s (8 k-points) and 31 s (18 k-points) on 16 vCPUs (AMD EPYC).", "HSE06+SOC single point with band energies, 2 runs (20 atoms, 18 k-points): 2.1 min (bands at 1 k-point) and 3.6 min (bands at 5 k-points) on 32 vCPUs (AMD EPYC).", "Together these used 3.5 vCPU-hours."]}}